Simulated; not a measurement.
{"material": "amorphous Si₇₉Sr₂₁ oxynitride with 23% N", "family": "silicate, aluminate and oxynitride glasses", "design": {"Al": 0, "Mg": 0, "Sr": 21, "La": 0, "Y": 0, "Sc": 0, "Ta": 0, "Ti": 0, "nitrogen": 23}, "nominal_atomic_percent": {"Si": 30.32, "Sr": 8.06, "O": 47.45, "N": 14.17}, "method": "One small cell of this glass, which a learned potential quenched from the melt. r²SCAN in the DFT code relaxed the atoms without spin, in a cell whose volume the potential had set, and HSE06 was run on the result. A gap lies between a cell's highest filled and lowest empty levels at Γ, so tail and defect states count. The formation energy is from the elements' crystals and O₂ and N₂ molecules, with no correction. The quench is many orders of magnitude faster than any real melt's, and the glass has no hydrogen or pores, so a deposited film may be denser or lighter. This composition may crystallise, unmix or lose nitrogen when it is really melted.", "check_against_measurements": "None of these values has been checked against measurements.", "atoms_in_the_cell": {"N": 12, "O": 38, "Si": 25, "Sr": 6}, "shows_crystalline_order": false, "formation_energy_ev_per_atom": -2.477, "r2scan_gap_ev": 3.921, "hse06_gap_ev": 4.813, "relaxation": {"converged": true, "steps": 8, "energy_change_ev": -0.157, "largest_force_left_ev_per_angstrom": 0.059}, "structure_from_the_learned_potential": {"cubic_cell_side_angstrom": 10.403, "positions_angstrom": {"N": [[0.218, 2.646, 8.935], [6.402, 1.024, 6.477], [3.971, 1.445, 2.714], [2.787, 9.784, 3.256], [9.182, 3.489, 0.791], [6.55, 3.027, 2.152], [1.228, 5.862, 5.28], [6.174, 5.535, 3.556], [4.068, 5.434, 5.625], [1.976, 3.873, 7.073], [6.56, 10.17, 9.057], [1.094, 1.43, 3.94]], "O": [[10.355, 3.404, 5.268], [1.683, 7.624, 2.064], [4.097, 4.007, 3.174], [8.052, 5.926, 10.153], [5.567, 5.092, 0.786], [7.552, 10.344, 4.001], [4.899, 9.222, 7.098], [1.072, 1.377, 6.68], [0.93, 8.402, 4.531], [3.028, 7.526, 8.437], [9.582, 7.437, 6.226], [7.595, 6.448, 7.79], [5.59, 6.774, 9.228], [3.789, 5.034, 8.47], [9.547, 6.507, 3.698], [6.589, 4.15, 8.807], [1.68, 3.779, 0.542], [9.023, 1.685, 2.727], [0.1, 9.772, 2.475], [5.698, 2.529, 4.586], [7.28, 9.408, 1.432], [7.949, 5.598, 5.355], [3.874, 8.727, 1.17], [9.114, 1.141, 5.635], [0.007, 5.912, 0.855], [2.836, 1.704, 8.733], [3.62, 1.121, 5.381], [9.838, 5.056, 7.22], [8.042, 5.367, 2.2], [5.349, 9.375, 3.171], [3.703, 6.558, 3.061], [7.46, 7.799, 3.565], [4.568, 3.029, 6.941], [7.659, 9.375, 6.551], [5.132, 0.365, 0.822], [0.63, 1.475, 1.107], [7.663, 1.335, 0.416], [3.285, 6.36, 0.312]], "Si": [[3.251, 7.301, 1.659], [8.684, 6.149, 6.683], [0.193, 1.791, 5.392], [3.651, 4.399, 6.877], [5.102, 2.668, 3.103], [4.248, 10.099, 2.188], [4.562, 5.407, 4.023], [2.813, 0.956, 3.933], [8.081, 2.399, 1.593], [6.417, 4.782, 2.057], [6.856, 5.702, 9.063], [6.942, 9.197, 3.027], [0.687, 4.569, 6.167], [9.003, 5.216, 0.82], [6.32, 9.885, 7.434], [1.356, 8.911, 3.034], [7.824, 6.231, 3.818], [7.716, 0.289, 5.563], [6.667, 0.003, 0.271], [0.4, 2.831, 0.186], [0.096, 7.038, 4.918], [1.565, 2.336, 7.955], [0.094, 0.996, 2.554], [5.029, 1.866, 5.9], [4.012, 6.516, 9.193]], "Sr": [[1.17, 5.557, 9.199], [3.318, 7.877, 5.82], [4.277, 3.219, 10.226], [8.062, 2.312, 8.46], [3.751, 9.866, 9.147], [1.281, 4.917, 2.753]]}}, "structure_relaxed_by_dft": {"cubic_cell_side_angstrom": 10.403, "positions_angstrom": {"N": [[0.195, 2.629, 8.96], [6.375, 0.997, 6.485], [3.988, 1.434, 2.744], [2.802, 9.777, 3.253], [9.204, 3.511, 0.836], [6.553, 3.06, 2.168], [1.189, 5.84, 5.243], [6.153, 5.58, 3.553], [4.077, 5.428, 5.639], [1.953, 3.864, 7.1], [6.518, 10.183, 9.072], [1.09, 1.389, 3.973]], "O": [[10.358, 3.364, 5.324], [1.722, 7.651, 2.025], [4.118, 4.002, 3.171], [8.043, 5.871, 10.075], [5.533, 5.105, 0.791], [7.606, 10.333, 4.04], [4.904, 9.192, 7.115], [1.088, 1.348, 6.721], [0.946, 8.373, 4.505], [3.023, 7.516, 8.424], [9.55, 7.418, 6.183], [7.539, 6.374, 7.698], [5.586, 6.75, 9.183], [3.766, 5.022, 8.468], [9.561, 6.541, 3.635], [6.543, 4.106, 8.8], [1.665, 3.846, 0.516], [9.027, 1.645, 2.709], [0.122, 9.772, 2.445], [5.701, 2.552, 4.602], [7.308, 9.448, 1.45], [7.996, 5.551, 5.271], [3.961, 8.709, 1.205], [9.12, 1.123, 5.724], [10.357, 5.959, 0.84], [2.826, 1.694, 8.767], [3.62, 1.12, 5.387], [9.825, 5.063, 7.215], [7.996, 5.417, 2.163], [5.39, 9.436, 3.223], [3.685, 6.527, 3.064], [7.452, 7.816, 3.585], [4.538, 3.021, 6.943], [7.666, 9.382, 6.604], [5.143, 0.377, 0.847], [0.695, 1.531, 1.15], [7.641, 1.376, 0.41], [3.282, 6.382, 0.301]], "Si": [[3.297, 7.299, 1.66], [8.666, 6.116, 6.626], [0.204, 1.76, 5.435], [3.623, 4.391, 6.876], [5.118, 2.664, 3.111], [4.283, 10.11, 2.219], [4.556, 5.385, 4.039], [2.819, 0.942, 3.95], [8.078, 2.415, 1.604], [6.379, 4.818, 2.063], [6.833, 5.663, 9.004], [6.978, 9.222, 3.036], [0.68, 4.567, 6.176], [8.974, 5.231, 0.804], [6.309, 9.876, 7.454], [1.371, 8.905, 3.02], [7.827, 6.242, 3.77], [7.722, 0.278, 5.601], [6.671, 0.024, 0.28], [0.412, 2.86, 0.196], [0.079, 7.03, 4.894], [1.558, 2.324, 7.994], [0.113, 0.995, 2.552], [5.027, 1.875, 5.902], [4.006, 6.497, 9.179]], "Sr": [[1.111, 5.622, 9.198], [3.326, 7.871, 5.862], [4.361, 3.197, 10.162], [8.091, 2.309, 8.414], [3.753, 9.851, 9.169], [1.254, 5.003, 2.688]]}}, "run_times": ["a learned potential's quench at 7 K/ps in LAMMPS, 4 melts to a run, 4 runs (396 atoms): 3,442 to 4,117 s each on 4 vCPUs (AMD EPYC).", "a learned potential's quench of 6 small cells in LAMMPS (83 atoms): 273 s on 4 vCPUs (AMD EPYC).", "r²SCAN relaxation, 6 runs (76 to 83 atoms): 41 to 82 s each on 16 vCPUs (AMD EPYC, Intel Xeon).", "r²SCAN single point, 6 runs (76 to 83 atoms): 9 to 15 s each on 16 vCPUs (Intel Xeon).", "HSE06 single point, 6 runs (76 to 83 atoms): 10 to 40 s each on 16 vCPUs (AMD EPYC, Intel Xeon)."]}